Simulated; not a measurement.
{"material": "I-42d CuGaTe₂(103) on C2/m Al₂O₃(100)", "family": "junctions of semiconductors and insulators", "design": {"substrate": "Al2O3 C2/m", "film": "CuGaTe2", "fit": 1}, "method": "One abrupt interface between two stoichiometric slabs in vacuum, at 0 K, with the film strained to the substrate. Indices are on the axes of each space group's standard setting. Each crystal was relaxed beforehand in r²SCAN+rVV10 in VASP. The learned potential PET-MAD ranked its faces and endings, and with D3 chose the arrangement, and but for magnetic metals and some other magnets set the film's thinning and inner displacements and each slab's far face, which DFT holds as they are. r²SCAN+rVV10 in our DFT code (PAW, 480 eV, dipole correction) relaxed up to 6 Å on each side of the interface, and the same atoms of each slab alone, for up to three pairs of endings. The values are those of the pair with the highest work of separation less the cost of its two cuts, which is the potential's less what the bare slabs gain in DFT. Band edges are those of the unstrained bulk crystals in HSE06, plus any spin–orbit shift from r²SCAN in VASP, lined up by the atoms' potentials in each slab's middle, and followed to the interface along any field there.", "check_against_measurements": {"summary": "The valence offsets were compared with published measurements on 103 pairs, whatever face was measured, and the conduction offsets on 40, many of them derived from measured gaps. They were 0.91 and 0.93 eV off (root mean square). Half of the valence offsets were within 0.38 eV, but 19 missed by over 1 eV, and the worst by 3.9 eV. Sorted afterwards, those with a face that is said to be made neutral by a partly filled plane, or with a warning of a field, did no better than predicting no change, and those with a gap of over 6 eV were about 1.2 eV off. The work and the dipole are unchecked. About a fifth of the library was added after this comparison: most of its magnets, ordered alloys and semimetals, every crystal of over 24 atoms, and those with Pr, Nd or a noble gas.", "properties": {"valence offset": {"bar": "missed, with a mean error in a change of 0.92 eV, against a bar of 0.35 and 1.76 for predicting no change", "least_change_taken_as_resolved": "0.95 eV"}, "conduction offset": {"bar": "missed, with a mean error in a change of 0.70 eV, against a bar of 0.35 and 1.42 for predicting no change", "least_change_taken_as_resolved": "0.95 eV"}}}, "known_limit": "Our DFT code often warns that a k-mesh, which is shifted off Γ, lacks the crystal's symmetry. For 107 bulk crystals with that warning, the HSE06 gaps were within 0.1 eV of VASP's. Its effect on the slabs is untested.", "warnings": ["Nothing tests how far the two crystals would react in time, or whether this interface could be grown. Other faces, endings or oxygen contents can give very different values."], "substrate": {"formula": "Al2O3", "space_group": "C2/m", "lattice_lengths_A": [11.754, 2.903, 5.61], "face": "(100)", "cells_in_the_ending": 1, "outer_planes_before_relaxing": "AlO₂, Al at 0.9 Å, O₂ at 2.0 Å", "on_the_relaxed_bare_face": "each element's outermost atom lies at a depth of 0.0 Å for O and 0.3 Å for Al", "hse06_gap_eV": 6.64, "r2scan_rvv10_gap_without_spin_orbit_coupling_eV": 5.57, "spin_orbit_coupling_included": false, "bare_ionisation_energy_eV": 7.94, "bare_electron_affinity_eV": 1.3}, "film": {"formula": "CuGaTe2", "space_group": "I-42d", "lattice_lengths_A": [6.003, 6.003, 11.971], "face": "(103)", "cells_in_the_ending": 1, "outer_planes_before_relaxing": "Cu, Te at 0.4 Å, Cu at 0.8 Å, Te at 1.3 Å", "on_the_relaxed_bare_face": "each element's outermost atom lies at a depth of 0.0 Å for Te, 0.7 Å for Cu and 1.9 Å for Ga", "note": "The lattice lengths are the unstrained crystal's, and the bare levels the strained film's.", "hse06_gap_eV": 1.2, "r2scan_rvv10_gap_without_spin_orbit_coupling_eV": 0.78, "spin_orbit_coupling_included": true, "bare_ionisation_energy_eV": 5.04, "bare_electron_affinity_eV": 3.84}, "fit": "1 cell of CuGaTe₂(103) on 4 of Al₂O₃(100), with [010] along [010], in 65.1 Å² and 216 atoms; the film is strained by +3.8% and −3.3% in the plane and +0.6% along its normal", "values": {"valence_offset_eV": 3.2, "conduction_offset_eV": -2.24, "work_of_separation_J_per_m2": 0.28, "shortest_distance_across_A": 2.07, "interface_dipole_eV": 0.29, "alignment": "straddling (type I), with the lower conduction edge in CuGaTe₂ and the higher valence edge in CuGaTe₂"}, "standard_errors": {}, "definitions": {"valence_offset_eV": "The film's valence edge less the substrate's.", "conduction_offset_eV": "The film's conduction edge less the substrate's.", "work_of_separation_J_per_m2": "The energy to part the interface into two relaxed slabs, with the film still strained.", "shortest_distance_across_A": "The shortest distance between an atom of the substrate and one of the film.", "interface_dipole_eV": "How far joining raises the film's levels against the substrate's, from where a common vacuum level puts them."}, "search": ["the learned potential PET-MAD, with D3's dispersion, relaxed 32 placings of 2 pairs of endings, and has a work of separation of 0.30 J/m² for this one", "Al₂O₃ ends, before relaxing and in one cell of its face, in AlO₂, Al at 0.9 Å, O₂ at 2.0 Å", "CuGaTe₂ ends, before relaxing and in one cell of its face, in Cu, Te at 0.4 Å, Cu at 0.8 Å, Te at 1.3 Å"], "other_endings": ["in the same DFT with CuGaTe₂ ending in Te, Ga at 0.4 Å, Te at 0.8 Å, Ga at 1.2 Å, which ranks 0.06 J/m² behind: valence offset +2.34 eV, conduction offset −3.10 eV, dipole −0.29 eV and work of separation 0.22 J/m², with a bare ionisation energy of 5.31 eV for CuGaTe₂ and Te–Al nearest across (its joined cell's furthest atom, of Ga, moved 0.70 Å)"], "bonding": "shortest distance across 2.07 Å (Cu–O, the film's atom first); contacts within 1.17 times their covalent radii and 0.7 Å of both atoms' shortest: Cu–O 1.5 per nm² at 2.07 Å, Te–Al 1.5 per nm² at 2.93 Å", "structure": {"cell_A": [[-5.806, 0.0, 0.0], [-2.903, -11.219, 0.0], [0.0, 0.0, 60.48]], "symbols": "O O Al Al O O Al Al O O O O Al Al O O Al Al O O O O Al Al O O Al Al O O O O Al Al O O Al Al O O O O Al Al O O Al Al O O O O Al Al O O Al Al O O O O Al Al O O Al Al O O O O Al Al O O Al Al O O O O Al Al O O Al Al O O O O Al Al O O Al Al O O O O Al Al O O Al Al O O O O Al Al O O Al Al O O O O Al Al O O Al Al O O O O Al Al O O Al Al O O O O Al Al O O Al Al O O O O Al Al O O Al Al O O Te Ga Te Ga Te Cu Te Cu Te Ga Te Ga Te Cu Te Cu Te Ga Te Ga Te Cu Te Cu Te Ga Te Ga Te Cu Te Cu Te Ga Te Ga Te Cu Te Cu Te Ga Te Ga Te Cu Te Cu Te Ga Te Ga Te Cu Te Cu", "substrate_atoms": 160, "positions_from_the_learned_potential_A": [[-4.35, -4.47, 7.05], [-4.35, -1.3, 7.07], [-5.81, -0.08, 7.31], [-4.35, -2.89, 7.89], [-5.81, -2.91, 8.9], [-5.8, -0.05, 9.13], [-4.35, -0.09, 10.09], [-5.8, -2.81, 10.78], [-4.35, -1.64, 10.88], [-4.35, -4.16, 10.98], [-5.81, -2.97, 12.73], [-2.9, -5.5, 12.86], [-4.35, -4.33, 12.9], [-5.81, -1.45, 13.67], [-4.35, -1.5, 14.65], [-4.35, -4.2, 14.76], [-5.81, -4.25, 15.74], [-4.35, -1.37, 16.51], [-5.81, -0.2, 16.55], [-2.9, -2.73, 16.68], [-4.35, -1.55, 18.43], [-4.35, -4.08, 18.56], [-5.81, -2.9, 18.6], [-4.35, -0.02, 19.37], [-5.81, -0.07, 20.35], [-5.81, -2.78, 20.46], [-4.35, -2.83, 21.44], [-5.81, -5.56, 22.21], [-4.35, -4.38, 22.25], [-4.35, -1.3, 22.38], [-5.8, -0.12, 24.14], [-2.9, -2.63, 24.25], [-4.35, -1.46, 24.32], [-5.81, -4.19, 25.02], [-4.35, -4.22, 25.99], [-4.36, -1.36, 26.23], [-2.91, -1.39, 27.23], [-4.35, -4.21, 27.8], [-2.91, -2.97, 28.06], [-2.91, -5.43, 28.04], [-1.45, -4.47, 7.05], [-1.45, -1.3, 7.07], [-2.9, -0.08, 7.31], [-1.45, -2.89, 7.89], [-2.9, -2.91, 8.9], [-2.9, -0.05, 9.13], [-1.45, -0.09, 10.09], [-2.9, -2.81, 10.78], [-1.45, -1.64, 10.88], [-1.45, -4.16, 10.98], [-2.9, -2.97, 12.73], [-5.81, -5.5, 12.86], [-1.45, -4.33, 12.9], [-2.9, -1.45, 13.67], [-1.45, -1.5, 14.65], [-1.45, -4.2, 14.76], [-2.9, -4.25, 15.74], [-1.45, -1.37, 16.51], [-2.9, -0.2, 16.55], [-5.81, -2.73, 16.68], [-1.45, -1.55, 18.43], [-1.45, -4.08, 18.56], [-2.9, -2.9, 18.6], [-1.45, -0.02, 19.37], [-2.9, -0.07, 20.35], [-2.9, -2.78, 20.46], [-1.45, -2.83, 21.44], [-2.9, -5.56, 22.21], [-1.45, -4.38, 22.25], [-1.45, -1.3, 22.38], [-2.91, -0.12, 24.14], [-5.81, -2.63, 24.26], [-1.45, -1.46, 24.32], [-2.9, -4.19, 25.02], [-1.45, -4.22, 26.01], [-1.45, -1.37, 26.22], [-5.81, -1.43, 27.21], [-1.45, -4.21, 27.84], [-5.8, -2.99, 28.06], [-5.79, -5.43, 28.05], [-4.35, -10.08, 7.05], [-4.35, -6.91, 7.07], [-5.81, -5.69, 7.31], [-4.35, -8.5, 7.89], [-5.81, -8.52, 8.9], [-5.8, -5.66, 9.13], [-4.35, -5.7, 10.09], [-5.8, -8.42, 10.78], [-4.35, -7.25, 10.88], [-4.35, -9.77, 10.98], [-5.81, -8.58, 12.73], [-2.9, -11.11, 12.86], [-4.35, -9.94, 12.9], [-5.81, -7.06, 13.67], [-4.35, -7.11, 14.65], [-4.35, -9.81, 14.76], [-5.81, -9.86, 15.74], [-4.35, -6.98, 16.51], [-5.81, -5.81, 16.55], [-2.9, -8.34, 16.68], [-4.35, -7.16, 18.43], [-4.35, -9.69, 18.56], [-5.81, -8.51, 18.6], [-4.35, -5.63, 19.37], [-5.81, -5.68, 20.35], [-5.81, -8.39, 20.46], [-4.35, -8.44, 21.44], [-5.81, -11.17, 22.21], [-4.35, -9.99, 22.25], [-4.35, -6.91, 22.38], [-5.81, -5.73, 24.13], [-2.9, -8.25, 24.24], [-4.35, -7.08, 24.31], [-5.81, -9.81, 25.04], [-4.34, -9.87, 25.98], [-4.34, -6.96, 26.18], [-2.9, -6.99, 27.19], [-4.37, -9.78, 27.78], [-2.92, -8.6, 27.98], [-2.94, -11.09, 28.16], [-7.26, -10.08, 7.05], [-7.26, -6.91, 7.07], [-2.9, -5.69, 7.31], [-7.26, -8.5, 7.89], [-2.9, -8.52, 8.9], [-2.9, -5.66, 9.13], [-7.26, -5.7, 10.09], [-2.9, -8.42, 10.78], [-7.26, -7.25, 10.88], [-7.26, -9.77, 10.98], [-2.9, -8.58, 12.73], [-5.81, -11.11, 12.86], [-7.26, -9.94, 12.9], [-2.9, -7.06, 13.67], [-7.26, -7.11, 14.65], [-7.26, -9.81, 14.76], [-2.9, -9.86, 15.74], [-7.26, -6.98, 16.51], [-2.9, -5.81, 16.55], [-5.81, -8.34, 16.68], [-7.26, -7.16, 18.43], [-7.26, -9.69, 18.56], [-2.9, -8.51, 18.6], [-7.26, -5.63, 19.37], [-2.9, -5.68, 20.35], [-2.9, -8.39, 20.46], [-7.26, -8.44, 21.44], [-2.9, -11.17, 22.21], [-7.26, -9.99, 22.25], [-7.26, -6.91, 22.38], [-2.9, -5.73, 24.13], [-5.81, -8.25, 24.25], [-7.26, -7.07, 24.31], [-2.89, -9.8, 25.02], [-7.26, -9.86, 26.03], [-7.25, -6.97, 26.19], [-5.79, -6.97, 27.17], [-7.21, -9.77, 27.87], [-5.77, -8.56, 27.97], [-5.79, -11.02, 28.07], [-1.44, -5.32, 53.43], [-2.58, -7.17, 52.28], [-7.34, -9.56, 52.59], [-5.6, -0.33, 51.39], [-4.48, -2.64, 51.68], [-6.07, -4.71, 51.24], [-4.64, -6.87, 50.69], [-6.06, -9.03, 50.38], [-4.66, -11.15, 49.76], [-3.11, -2.24, 49.47], [-1.54, -4.32, 49.03], [-3.1, -6.45, 48.61], [-7.46, -8.64, 48.24], [-3.07, -10.74, 47.78], [-4.64, -1.69, 47.36], [-5.97, -3.85, 46.94], [-4.55, -5.96, 46.48], [-5.99, -8.16, 46.1], [-4.47, -10.31, 45.69], [-3.08, -1.25, 45.28], [-1.65, -3.45, 44.89], [-3.07, -5.56, 44.44], [-7.55, -7.72, 44.01], [-3.07, -9.89, 43.59], [-4.55, -0.77, 43.14], [-5.99, -2.97, 42.76], [-4.47, -5.13, 42.34], [-5.99, -7.28, 41.93], [-4.55, -9.48, 41.55], [-3.07, -0.37, 41.09], [-1.74, -2.53, 40.67], [-3.07, -4.7, 40.25], [-7.45, -6.8, 39.8], [-3.08, -9.01, 39.41], [-7.37, -11.16, 39.0], [-5.99, -2.09, 38.59], [-4.55, -4.3, 38.2], [-5.97, -6.4, 37.75], [-4.64, -8.57, 37.33], [-5.97, -10.73, 36.91], [-1.65, -1.62, 36.46], [-3.08, -3.82, 36.07], [-1.56, -5.95, 35.65], [-3.09, -8.1, 35.24], [-7.44, -10.31, 34.88], [-5.98, -1.17, 34.36], [-4.66, -3.36, 33.99], [-6.15, -5.47, 33.42], [-4.61, -7.56, 33.18], [-5.98, -9.81, 32.73], [-1.5, -0.7, 32.18], [-2.66, -3.03, 32.35], [-1.47, -4.91, 31.17], [-2.61, -7.05, 31.72], [-7.47, -9.18, 30.77], [-3.18, -11.13, 30.16]], "relaxed_positions_A": [[-4.35, -4.47, 7.05], [-4.35, -1.3, 7.07], [-5.81, -0.08, 7.31], [-4.35, -2.89, 7.89], [-5.81, -2.91, 8.9], [-5.8, -0.05, 9.13], [-4.35, -0.09, 10.09], [-5.8, -2.81, 10.78], [-4.35, -1.64, 10.88], [-4.35, -4.16, 10.98], [-5.81, -2.97, 12.73], [-2.9, -5.5, 12.86], [-4.35, -4.33, 12.9], [-5.81, -1.45, 13.67], [-4.35, -1.5, 14.65], [-4.35, -4.2, 14.76], [-5.81, -4.25, 15.74], [-4.35, -1.37, 16.51], [-5.81, -0.2, 16.55], [-2.9, -2.73, 16.68], [-4.35, -1.55, 18.43], [-4.35, -4.08, 18.56], [-5.81, -2.9, 18.6], [-4.35, -0.02, 19.37], [-5.81, -0.07, 20.35], [-5.81, -2.78, 20.46], [-4.35, -2.83, 21.44], [-5.81, -5.56, 22.21], [-4.35, -4.38, 22.25], [-4.35, -1.3, 22.38], [-5.8, -0.12, 24.14], [-2.9, -2.63, 24.26], [-4.36, -1.47, 24.33], [-5.81, -4.19, 25.04], [-4.36, -4.22, 26.0], [-4.36, -1.36, 26.23], [-2.91, -1.39, 27.24], [-4.35, -4.21, 27.82], [-2.91, -2.97, 28.06], [-2.91, -5.43, 28.04], [-1.45, -4.47, 7.05], [-1.45, -1.3, 7.07], [-2.9, -0.08, 7.31], [-1.45, -2.89, 7.89], [-2.9, -2.91, 8.9], [-2.9, -0.05, 9.13], [-1.45, -0.09, 10.09], [-2.9, -2.81, 10.78], [-1.45, -1.64, 10.88], [-1.45, -4.16, 10.98], [-2.9, -2.97, 12.73], [-5.81, -5.5, 12.86], [-1.45, -4.33, 12.9], [-2.9, -1.45, 13.67], [-1.45, -1.5, 14.65], [-1.45, -4.2, 14.76], [-2.9, -4.25, 15.74], [-1.45, -1.37, 16.51], [-2.9, -0.2, 16.55], [-5.81, -2.73, 16.68], [-1.45, -1.55, 18.43], [-1.45, -4.08, 18.56], [-2.9, -2.9, 18.6], [-1.45, -0.02, 19.37], [-2.9, -0.07, 20.35], [-2.9, -2.78, 20.46], [-1.45, -2.83, 21.44], [-2.9, -5.56, 22.21], [-1.45, -4.38, 22.25], [-1.45, -1.3, 22.38], [-2.91, -0.12, 24.14], [-5.81, -2.63, 24.26], [-1.45, -1.46, 24.33], [-2.9, -4.19, 25.04], [-1.45, -4.22, 26.02], [-1.46, -1.37, 26.22], [-5.82, -1.42, 27.23], [-1.45, -4.21, 27.86], [-5.8, -2.98, 28.07], [-5.79, -5.42, 28.04], [-4.35, -10.08, 7.05], [-4.35, -6.91, 7.07], [-5.81, -5.69, 7.31], [-4.35, -8.5, 7.89], [-5.81, -8.52, 8.9], [-5.8, -5.66, 9.13], [-4.35, -5.7, 10.09], [-5.8, -8.42, 10.78], [-4.35, -7.25, 10.88], [-4.35, -9.77, 10.98], [-5.81, -8.58, 12.73], [-2.9, -11.11, 12.86], [-4.35, -9.94, 12.9], [-5.81, -7.06, 13.67], [-4.35, -7.11, 14.65], [-4.35, -9.81, 14.76], [-5.81, -9.86, 15.74], [-4.35, -6.98, 16.51], [-5.81, -5.81, 16.55], [-2.9, -8.34, 16.68], [-4.35, -7.16, 18.43], [-4.35, -9.69, 18.56], [-5.81, -8.51, 18.6], [-4.35, -5.63, 19.37], [-5.81, -5.68, 20.35], [-5.81, -8.39, 20.46], [-4.35, -8.44, 21.44], [-5.81, -11.17, 22.21], [-4.35, -9.99, 22.25], [-4.35, -6.91, 22.38], [-5.81, -5.73, 24.13], [-2.9, -8.25, 24.25], [-4.35, -7.08, 24.32], [-5.82, -9.81, 25.05], [-4.35, -9.87, 25.99], [-4.35, -6.96, 26.18], [-2.9, -6.99, 27.19], [-4.38, -9.78, 27.79], [-2.92, -8.6, 27.97], [-2.94, -11.08, 28.16], [-7.26, -10.08, 7.05], [-7.26, -6.91, 7.07], [-2.9, -5.69, 7.31], [-7.26, -8.5, 7.89], [-2.9, -8.52, 8.9], [-2.9, -5.66, 9.13], [-7.26, -5.7, 10.09], [-2.9, -8.42, 10.78], [-7.26, -7.25, 10.88], [-7.26, -9.77, 10.98], [-2.9, -8.58, 12.73], [-5.81, -11.11, 12.86], [-7.26, -9.94, 12.9], [-2.9, -7.06, 13.67], [-7.26, -7.11, 14.65], [-7.26, -9.81, 14.76], [-2.9, -9.86, 15.74], [-7.26, -6.98, 16.51], [-2.9, -5.81, 16.55], [-5.81, -8.34, 16.68], [-7.26, -7.16, 18.43], [-7.26, -9.69, 18.56], [-2.9, -8.51, 18.6], [-7.26, -5.63, 19.37], [-2.9, -5.68, 20.35], [-2.9, -8.39, 20.46], [-7.26, -8.44, 21.44], [-2.9, -11.17, 22.21], [-7.26, -9.99, 22.25], [-7.26, -6.91, 22.38], [-2.9, -5.73, 24.13], [-5.81, -8.25, 24.26], [-7.26, -7.08, 24.32], [-2.89, -9.8, 25.04], [-7.26, -9.86, 26.04], [-7.26, -6.97, 26.19], [-5.8, -6.97, 27.18], [-7.22, -9.77, 27.89], [-5.77, -8.56, 27.96], [-5.79, -11.03, 28.07], [-1.45, -5.31, 53.43], [-2.59, -7.16, 52.27], [-7.35, -9.56, 52.58], [-5.61, -0.32, 51.38], [-4.49, -2.63, 51.68], [-6.08, -4.7, 51.23], [-4.65, -6.86, 50.68], [-6.06, -9.02, 50.38], [-4.67, -11.14, 49.76], [-3.12, -2.23, 49.47], [-1.55, -4.32, 49.03], [-3.1, -6.44, 48.6], [-7.46, -8.64, 48.24], [-3.08, -10.74, 47.78], [-4.65, -1.68, 47.35], [-5.98, -3.85, 46.93], [-4.56, -5.95, 46.48], [-5.99, -8.15, 46.09], [-4.48, -10.31, 45.68], [-3.09, -1.24, 45.27], [-1.66, -3.45, 44.88], [-3.08, -5.55, 44.43], [-7.55, -7.72, 44.01], [-3.08, -9.88, 43.59], [-4.56, -0.76, 43.14], [-5.99, -2.97, 42.75], [-4.48, -5.12, 42.34], [-5.99, -7.27, 41.93], [-4.56, -9.48, 41.54], [-3.08, -0.36, 41.09], [-1.75, -2.53, 40.67], [-3.08, -4.69, 40.24], [-7.46, -6.8, 39.79], [-3.09, -9.0, 39.41], [-7.38, -11.15, 39.0], [-5.99, -2.08, 38.59], [-4.56, -4.29, 38.2], [-5.98, -6.39, 37.75], [-4.65, -8.56, 37.32], [-5.98, -10.72, 36.9], [-1.66, -1.61, 36.45], [-3.09, -3.81, 36.07], [-1.58, -5.94, 35.64], [-3.1, -8.09, 35.24], [-7.46, -10.32, 34.88], [-5.99, -1.17, 34.36], [-4.66, -3.37, 33.99], [-6.15, -5.47, 33.44], [-4.61, -7.55, 33.17], [-5.98, -9.81, 32.75], [-1.52, -0.72, 32.18], [-2.69, -3.06, 32.32], [-1.47, -4.94, 31.18], [-2.64, -7.07, 31.69], [-7.44, -9.18, 30.76], [-3.15, -11.12, 30.22]], "largest_force_eV_per_A": 0.044}, "run_times": ["structure search with the learned potential PET-MAD and D3 (216 atoms): 693 s on 16 vCPUs (AMD EPYC).", "r²SCAN+rVV10 potentials and edges of a bulk crystal in our DFT code, 2 runs (8 to 10 atoms): 5 to 8 s each on 16 vCPUs (AMD EPYC, Intel Xeon).", "HSE06 band edges of a bulk crystal in our DFT code, 2 runs (8 to 10 atoms): 24 to 27 s each on 16 vCPUs (Intel Xeon).", "r²SCAN+rVV10 relaxation of a slab in our DFT code, 5 runs (56 to 216 atoms): 102 to 1,215 s each on 16 vCPUs (AMD EPYC, Intel Xeon).", "r²SCAN+rVV10 single point of a slab in our DFT code, 5 runs (56 to 216 atoms): 41 to 304 s each on 16 vCPUs (AMD EPYC, Intel Xeon)."]}